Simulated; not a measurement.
{"formula": "La3Ir2Ge7", "space_group": "Cmmm", "property": "Bader charges", "method": {"name": "r²SCAN, with Bader's analysis of the density", "program": "our DFT code", "known_error": "In our tests on over 100 crystals, our DFT code's and VASP's mean charges of an element differed by 0.01 e in the median, and by about 0.3 e at most, in perchlorates, where our DFT code's match a calculation with all the electrons."}, "notes": ["Sites are numbered by element in the order of the structure's list, and are given only where an element's atoms differ by 0.05 e or more.", "A Bader charge is not an oxidation state: in a salt it's usually smaller, and in an alloy it also counts how the atoms share the space.", "Our own script averages the atoms' charges, and gives any maximum of the density on a bond between two like atoms of a non-metal or metalloid to those atoms.", "Electrons between the atoms, as in an electride, count as an atom's unless the density has a maximum there.", "The values leave out spin–orbit coupling."], "structure": {"cell": {"a": 4.391, "b": 26.215, "c": 4.415}, "sites": [["La", "2a", 0, 0, 0], ["La", "4j", 0, 0.3171, 0.5], ["Ir", "4i", 0, 0.1289, 0], ["Ge", "2c", 0.5, 0, 0.5], ["Ge", "4i", 0, 0.2221, 0], ["Ge", "4i", 0, 0.4141, 0], ["Ge", "4j", 0, 0.086, 0.5]], "relaxed_in": "r²SCAN", "starting_structure": "a guess, made by putting other elements into a known structure and scaling its cell"}, "values": {"mean_charges_e": {"La": 1.52, "Ir": -1.27, "Ge": -0.29}, "charges_of_unlike_sites_e": {"La1": 1.44, "La2": 1.56, "Ge1": -0.46, "Ge2": -0.63, "Ge3": -0.07, "Ge4": -0.08}, "mean_basin_volumes_Å3": {"La": 21.5, "Ir": 23.1, "Ge": 20.5}}, "ground_state": {"method": "r²SCAN", "program": "our DFT code", "energy_above_hull_meV_per_atom": 70, "magnetic_order": "none"}, "run_times": {"this_property": ["Our DFT code, r²SCAN single point with Bader charges (12 atoms, 495 k-points): 14 s on 16 vCPUs (AMD EPYC)."]}}